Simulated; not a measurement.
{"formula": "ScInCl4", "space_group": "Pbcn", "property": "orbital make-up of the electronic states", "method": {"name": "r²SCAN+rVV10, with Löwdin's projections of the states", "program": "our DFT code", "known_error": "In our tests on 61 crystals, our DFT code and VASP agreed within 0.05 eV on a centre and 1 point on a share nine times in ten, but another choice of orbitals often changes a share by 10 to 60% of itself, and typically moves a centre by 0.1 eV, or by 0.3 for an early metal's d and 0.7 for a metal's p."}, "notes": ["Our DFT code projects the states on free atoms' orbitals, made orthogonal by Löwdin's method, and our own script averages over energy, so counts and shares are approximate.", "A shell's centre is the mean energy of the middle 80% of its filled states, over all its element's atoms, and its marks are the means around their 10% and 90% points. Its count includes its share of the bonds, so a formally empty shell has one too.", "Energies are from the valence-band top, and states are counted down to −17 eV. A shell may have gaps between its marks, so its centre is a mean and needn't be a level. Weight in a distant band can pull a mark far out, and the centre too.", "The shares of the highest filled and the lowest empty state are means over any states that are degenerate with them. Those within 0.3 eV can differ, since a flatter band nearby can outweigh that state.", "The rest of the states lies in shells that aren't named, such as most elements' outer s, or in no orbital, as between the atoms. Most metals' empty p shells aren't projected on, so their neighbours' counts and shares take in part of that weight.", "The d shell of Sc is wide enough to take in part of the neighbours' states, so its weight in the filled states can be too high.", "These states are calculated without spin–orbit coupling, which would split In 5p.", "The remaining notes are on the crystal's structure and ground state.", "The gap of a halide in r²SCAN+rVV10 is typically 25 to 35% too narrow, by our tests."], "values": {"filled_shells": {"Sc 3d": {"electrons_per_atom": 1.5, "centre_eV": null, "lower_mark_eV": null, "upper_mark_eV": -1.8}, "In 5s": {"electrons_per_atom": 1.9, "centre_eV": -1.83, "lower_mark_eV": -4.7, "upper_mark_eV": -0.2}, "In 5p": {"electrons_per_atom": 0.7, "centre_eV": null, "lower_mark_eV": null, "upper_mark_eV": -1.7}, "Cl 3p": {"electrons_per_atom": 5.4, "centre_eV": -2.99, "lower_mark_eV": -4.3, "upper_mark_eV": -2.0}}, "shares_within_0.3_eV_of_the_valence_band_top_percent": {"In 5s": 56, "Cl 3p": 34, "Sc 3d": 6, "In 5p": 2, "the rest": 2}, "shares_within_0.3_eV_of_the_conduction_band_bottom_percent": {"Sc 3d": 85, "Cl 3p": 8, "In 5p": 4, "the rest": 3}, "shares_of_the_highest_filled_state_percent": {"In 5s": 54, "Cl 3p": 39, "Sc 3d": 4, "In 5p": 2, "the rest": 1}, "shares_of_the_lowest_empty_state_percent": {"Sc 3d": 82, "Cl 3p": 7, "In 5p": 7, "the rest": 3}}, "structure": {"cell": {"a": 7.387, "b": 15.811, "c": 6.329}, "sites": [["Sc", "4c", 0, 0.0691, 0.25], ["In", "4c", 0, 0.3283, 0.25], ["Cl", "8d", 0.1877, 0.0475, 0.5733], ["Cl", "8d", 0.2068, 0.1761, 0.1206]], "relaxed_in": "r²SCAN+rVV10", "starting_structure": "a guess, made by putting other elements into another crystal's structure, and relaxing or resizing it with learned potentials"}, "ground_state": {"method": "r²SCAN+rVV10", "program": "our DFT code", "energy_above_hull_meV_per_atom": 28, "magnetic_order": "none"}, "notes_on_the_results": {"notes": ["Part of Sc 3d lies far down, among the s bands, which pull its lower mark down to −11.9 eV, and can pull its centre too, which comes out at −3.97 eV, so neither is given as a value.", "Part of In 5p lies far down, among the s bands, which pull its lower mark down to −15.1 eV, and can pull its centre too, which comes out at −5.57 eV, so neither is given as a value."]}, "run_times": {"this_property": ["Our DFT code, r²SCAN+rVV10 single point with density of states (24 atoms, 48 k-points, 288-point k-mesh for the density of states): 2.1 min on 16 vCPUs (Intel Xeon)."]}}